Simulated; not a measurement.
{"material": "P2₁/c As₂Se₃(010) on P6₃cm YInO₃(10-10)", "family": "junctions of semiconductors and insulators", "design": {"substrate": "YInO3", "film": "As2Se3", "fit": 1}, "method": "One abrupt interface between two stoichiometric slabs in vacuum, at 0 K, with the film strained to the substrate. Indices are on the axes of each space group's standard setting. Each crystal was relaxed beforehand in r²SCAN+rVV10 in VASP. The learned potential PET-MAD ranked its faces and endings, and with D3 chose the arrangement, and but for magnetic metals and some other magnets set the film's thinning and inner displacements and each slab's far face, which DFT holds as they are. r²SCAN+rVV10 in our DFT code (PAW, 480 eV, dipole correction) relaxed up to 6 Å on each side of the interface, and the same atoms of each slab alone, for up to three pairs of endings. The values are those of the pair with the highest work of separation less the cost of its two cuts, which is the potential's less what the bare slabs gain in DFT. Band edges are those of the unstrained bulk crystals in HSE06, plus any spin–orbit shift from r²SCAN in VASP, lined up by the atoms' potentials in each slab's middle, and followed to the interface along any field there.", "check_against_measurements": {"summary": "The valence offsets were compared with published measurements on 103 pairs, whatever face was measured, and the conduction offsets on 40, many of them derived from measured gaps. They were 0.91 and 0.93 eV off (root mean square). Half of the valence offsets were within 0.38 eV, but 19 missed by over 1 eV, and the worst by 3.9 eV. Sorted afterwards, those with a face that is said to be made neutral by a partly filled plane, or with a warning of a field, did no better than predicting no change, and those with a gap of over 6 eV were about 1.2 eV off. The work and the dipole are unchecked. About a fifth of the library was added after this comparison: most of its magnets, ordered alloys and semimetals, every crystal of over 24 atoms, and those with Pr, Nd or a noble gas.", "properties": {"valence offset": {"bar": "missed, with a mean error in a change of 0.92 eV, against a bar of 0.35 and 1.76 for predicting no change", "least_change_taken_as_resolved": "0.95 eV"}, "conduction offset": {"bar": "missed, with a mean error in a change of 0.70 eV, against a bar of 0.35 and 1.42 for predicting no change", "least_change_taken_as_resolved": "0.95 eV"}}}, "warnings": ["Only those faces of YInO₃ that have small cells were tried, so it may have one of lower energy.", "Nothing tests how far the two crystals would react in time, or whether this interface could be grown. Other faces, endings or oxygen contents can give very different values."], "caution": "Some of these results are doubtful; see the notes after them.", "substrate": {"formula": "YInO3", "space_group": "P6_3cm", "lattice_lengths_A": [6.275, 6.275, 12.263], "face": "(10-10)", "cells_in_the_ending": 1, "outer_planes_before_relaxing": "Y₂In₂O₄, O₂ at 0.3 Å, Y₂In₂O₄ at 1.9 Å, O₂ at 2.1 Å", "on_the_relaxed_bare_face": "each element's outermost atom lies at a depth of 0.0 Å for O, 0.2 Å for In and 0.3 Å for Y", "hse06_gap_eV": 3.57, "r2scan_rvv10_gap_without_spin_orbit_coupling_eV": 2.59, "spin_orbit_coupling_included": true, "bare_ionisation_energy_eV": 6.41, "bare_electron_affinity_eV": 2.84}, "film": {"formula": "As2Se3", "space_group": "P2_1/c", "lattice_lengths_A": [4.306, 9.982, 12.828], "face": "(010)", "cells_in_the_ending": 1, "outer_planes_before_relaxing": "Se₂, As₂Se at 1.0 Å, As₂Se at 2.2 Å, Se₂ at 3.0 Å", "on_the_relaxed_bare_face": "each element's outermost atom lies at a depth of 0.0 Å for Se and 0.9 Å for As", "note": "The lattice lengths are the unstrained crystal's, and the bare levels the strained film's.", "hse06_gap_eV": 1.96, "r2scan_rvv10_gap_without_spin_orbit_coupling_eV": 1.47, "spin_orbit_coupling_included": true, "bare_ionisation_energy_eV": 5.64, "bare_electron_affinity_eV": 3.67}, "fit": "3 cells of As₂Se₃(010) on 2 of YInO₃(10-10), with [101] along [0001], in 153.9 Å² and 390 atoms; the film is strained by +1.2% and −2.9% in the plane and +0.6% along its normal", "values": {"valence_offset_eV": 1.46, "conduction_offset_eV": -0.15, "work_of_separation_J_per_m2": 0.54, "shortest_distance_across_A": 1.78, "interface_dipole_eV": 0.69, "alignment": "straddling (type I), with the lower conduction edge in As₂Se₃ and the higher valence edge in As₂Se₃"}, "standard_errors": {}, "definitions": {"valence_offset_eV": "The film's valence edge less the substrate's.", "conduction_offset_eV": "The film's conduction edge less the substrate's.", "work_of_separation_J_per_m2": "The energy to part the interface into two relaxed slabs, with the film still strained.", "shortest_distance_across_A": "The shortest distance between an atom of the substrate and one of the film.", "interface_dipole_eV": "How far joining raises the film's levels against the substrate's, from where a common vacuum level puts them."}, "search": ["the learned potential PET-MAD, with D3's dispersion, relaxed 48 placings of 3 pairs of endings, and has a work of separation of 0.57 J/m² for this one", "YInO₃ ends, before relaxing and in one cell of its face, in Y₂In₂O₄, O₂ at 0.3 Å, Y₂In₂O₄ at 1.9 Å, O₂ at 2.1 Å", "As₂Se₃ ends, before relaxing and in one cell of its face, in Se₂, As₂Se at 1.0 Å, As₂Se at 2.2 Å, Se₂ at 3.0 Å"], "other_endings": ["in the same DFT with YInO₃ ending in Y₂In₂O₆, Y₂In₂O₄ at 1.8 Å, O₂ at 2.0 Å, which ranks 0.13 J/m² behind: valence offset +0.89 eV, conduction offset −0.72 eV, dipole +0.10 eV and work of separation 0.40 J/m², with a bare ionisation energy of 6.43 eV for YInO₃ and Se–O nearest across (its joined cell's furthest atom, of Se, moved 0.37 Å)", "in the same DFT with YInO₃ ending in Y₂In₂O₄, O₂ at 0.3 Å, Y₂In₂O₆ at 2.0 Å, which ranks 0.13 J/m² behind: valence offset +0.92 eV, conduction offset −0.69 eV, dipole +0.10 eV and work of separation 0.40 J/m², with a bare ionisation energy of 6.46 eV for YInO₃ and Se–O nearest across (its joined cell's furthest atom, of Se, moved 0.42 Å)"], "bonding": "shortest distance across 1.78 Å (As–O, the film's atom first); contacts within 1.17 times their covalent radii and 0.7 Å of both atoms' shortest: As–O 1.3 per nm² at 1.78–1.82 Å, Se–In 1.9 per nm² at 2.74–2.85 Å, Se–Y 3.2 per nm² at 3.14–3.56 Å, As–Y 0.6 per nm² at 3.43 Å", "structure": {"cell_A": [[0.0, 12.263, 0.0], [-12.551, 0.0, 0.0], [0.0, 0.0, 60.48]], "symbols": "Y Y In In O O O O O O O O Y Y In In O O O O O O In In Y Y O O O O Y Y In In O O O O O O O O Y Y In In O O O O O O Y Y In In O O O O Y Y In In O O O O O O O O Y Y In In O O O O O O Y Y In In O O O O Y Y In In O O O O O O O O Y Y In In O O O O O O Y Y In In O O O O Y Y In In O O O O O O O O Y Y In In O O O O O O In In Y Y O O O O Y Y In In O O O O O O O O Y Y In In O O O O O O Y Y In In O O O O Y Y In In O O O O O O O O Y Y In In O O O O O O Y Y In In O O O O Y Y In In O O O O O O O O Y Y In In O O O O O O Y Y In In O O O O Se Se As As Se Se As As Se Se Se Se As As Se Se As As Se Se Se Se As As Se Se As As Se Se Se Se As As Se Se As As Se Se Se Se As As Se Se As As Se Se Se Se As As Se Se As As Se Se Se Se As As Se Se As As Se Se Se Se As As Se Se As As Se Se Se Se As As Se Se As As Se Se Se Se As As Se Se As As Se Se Se Se As As Se Se As As Se Se Se Se As As Se Se As As Se Se Se Se As As Se Se As As Se Se Se Se As As Se Se As As Se Se Se Se As As Se Se As As Se Se", "substrate_atoms": 240, "positions_from_the_learned_potential_A": [[-0.04, 0.17, 7.87], [-12.51, 6.31, 7.87], [-1.82, 9.05, 7.76], [-4.46, 2.92, 7.76], [-12.32, 8.56, 7.61], [-0.22, 2.43, 7.62], [-1.76, 11.07, 7.6], [-4.51, 4.94, 7.6], [-2.14, 7.05, 7.76], [-4.13, 0.91, 7.76], [-5.32, 11.14, 9.32], [-0.96, 5.01, 9.32], [-3.15, 11.89, 9.39], [-3.13, 5.76, 9.39], [-5.15, 9.03, 9.42], [-1.12, 2.9, 9.42], [-3.09, 9.42, 9.46], [-3.18, 3.29, 9.46], [-5.11, 6.92, 9.66], [-1.16, 0.79, 9.66], [-4.27, 0.81, 11.11], [-2.0, 6.94, 11.11], [-4.2, 2.88, 11.28], [-2.07, 9.01, 11.28], [-6.28, 5.73, 11.31], [-6.27, 11.86, 11.31], [-6.31, 3.22, 11.24], [-6.24, 9.35, 11.24], [-4.1, 4.97, 11.43], [-2.17, 11.11, 11.43], [-3.14, 0.06, 13.08], [-3.14, 6.19, 13.08], [-5.23, 9.01, 13.08], [-1.05, 2.88, 13.08], [-3.14, 8.61, 13.08], [-3.14, 2.48, 13.08], [-5.06, 11.11, 13.08], [-1.22, 4.98, 13.08], [-5.41, 6.93, 13.08], [-0.86, 0.8, 13.08], [-2.18, 11.11, 14.74], [-4.1, 4.98, 14.74], [-0.0, 11.89, 14.9], [-0.0, 5.76, 14.9], [-2.09, 9.01, 14.9], [-4.18, 2.88, 14.9], [-0.0, 9.36, 14.9], [-0.0, 3.23, 14.9], [-2.0, 6.93, 15.05], [-4.28, 0.8, 15.05], [-1.14, 0.8, 16.55], [-5.14, 6.93, 16.55], [-3.14, 5.76, 16.71], [-3.14, 11.89, 16.71], [-1.05, 2.88, 16.71], [-5.23, 9.01, 16.71], [-3.14, 3.23, 16.71], [-3.14, 9.36, 16.71], [-0.96, 4.98, 16.86], [-5.32, 11.11, 16.86], [-0.0, 0.06, 18.52], [-0.0, 6.19, 18.52], [-2.09, 9.01, 18.52], [-4.18, 2.88, 18.52], [-0.0, 8.61, 18.52], [-0.0, 2.48, 18.52], [-1.92, 11.11, 18.52], [-4.36, 4.98, 18.52], [-2.28, 6.93, 18.52], [-4.0, 0.8, 18.52], [-5.32, 11.11, 20.18], [-0.96, 4.98, 20.18], [-3.14, 11.89, 20.33], [-3.14, 5.76, 20.33], [-5.23, 9.01, 20.33], [-1.05, 2.88, 20.33], [-3.14, 9.36, 20.33], [-3.14, 3.23, 20.33], [-5.14, 6.93, 20.49], [-1.14, 0.8, 20.49], [-4.28, 0.8, 21.98], [-2.0, 6.93, 21.98], [-6.28, 5.76, 22.14], [-6.28, 11.89, 22.14], [-4.18, 2.88, 22.14], [-2.09, 9.01, 22.14], [-6.28, 3.23, 22.14], [-6.28, 9.36, 22.14], [-4.1, 4.98, 22.29], [-2.18, 11.11, 22.29], [-3.11, 0.08, 23.9], [-3.14, 6.22, 23.93], [-5.22, 9.08, 23.99], [-1.04, 2.89, 23.96], [-3.12, 8.66, 23.99], [-3.15, 2.47, 23.96], [-5.1, 11.17, 23.98], [-1.22, 4.99, 23.97], [-5.41, 7.03, 23.87], [-0.86, 0.81, 23.94], [-2.17, 11.11, 25.56], [-4.22, 4.94, 25.49], [-0.03, 11.88, 25.78], [-12.51, 5.77, 25.82], [-2.13, 8.98, 25.87], [-4.25, 2.85, 25.74], [-0.04, 9.33, 25.75], [-12.49, 3.18, 25.73], [-1.99, 6.9, 25.93], [-4.23, 0.71, 25.91], [-1.27, 0.85, 27.29], [-4.74, 7.07, 27.11], [-3.1, 5.59, 27.42], [-3.09, 11.92, 27.38], [-1.17, 2.88, 27.48], [-5.09, 9.0, 27.68], [-3.22, 3.3, 27.44], [-3.14, 9.67, 27.6], [-0.98, 4.91, 27.62], [-5.41, 11.3, 28.01], [-6.31, 0.17, 7.87], [-6.23, 6.31, 7.87], [-8.09, 9.05, 7.76], [-10.73, 2.92, 7.76], [-6.05, 8.56, 7.61], [-6.5, 2.43, 7.62], [-8.04, 11.07, 7.6], [-10.79, 4.94, 7.6], [-8.41, 7.05, 7.76], [-10.41, 0.91, 7.76], [-11.59, 11.14, 9.32], [-7.23, 5.01, 9.32], [-9.42, 11.89, 9.39], [-9.4, 5.76, 9.39], [-11.43, 9.03, 9.42], [-7.4, 2.9, 9.42], [-9.37, 9.42, 9.46], [-9.46, 3.29, 9.46], [-11.39, 6.92, 9.66], [-7.44, 0.79, 9.66], [-10.55, 0.81, 11.11], [-8.28, 6.94, 11.11], [-10.48, 2.88, 11.28], [-8.35, 9.01, 11.28], [-0.0, 5.73, 11.31], [-12.55, 11.86, 11.31], [-0.04, 3.22, 11.24], [-12.51, 9.35, 11.24], [-10.38, 4.97, 11.43], [-8.45, 11.11, 11.43], [-9.41, 0.06, 13.08], [-9.41, 6.19, 13.08], [-11.5, 9.01, 13.08], [-7.32, 2.88, 13.08], [-9.41, 8.61, 13.08], [-9.41, 2.48, 13.08], [-11.33, 11.11, 13.08], [-7.5, 4.98, 13.08], [-11.69, 6.93, 13.08], [-7.14, 0.8, 13.08], [-8.45, 11.11, 14.74], [-10.37, 4.98, 14.74], [-6.28, 11.89, 14.9], [-6.28, 5.76, 14.9], [-8.37, 9.01, 14.9], [-10.46, 2.88, 14.9], [-6.28, 9.36, 14.9], [-6.28, 3.23, 14.9], [-8.28, 6.93, 15.05], [-10.55, 0.8, 15.05], [-7.41, 0.8, 16.55], [-11.41, 6.93, 16.55], [-9.41, 5.76, 16.71], [-9.41, 11.89, 16.71], [-7.32, 2.88, 16.71], [-11.5, 9.01, 16.71], [-9.41, 3.23, 16.71], [-9.41, 9.36, 16.71], [-7.23, 4.98, 16.86], [-11.59, 11.11, 16.86], [-6.28, 0.06, 18.52], [-6.28, 6.19, 18.52], [-8.37, 9.01, 18.52], [-10.46, 2.88, 18.52], [-6.28, 8.61, 18.52], [-6.28, 2.48, 18.52], [-8.19, 11.11, 18.52], [-10.63, 4.98, 18.52], [-8.55, 6.93, 18.52], [-10.28, 0.8, 18.52], [-11.59, 11.11, 20.18], [-7.23, 4.98, 20.18], [-9.41, 11.89, 20.33], [-9.41, 5.76, 20.33], [-11.5, 9.01, 20.33], [-7.32, 2.88, 20.33], [-9.41, 9.36, 20.33], [-9.41, 3.23, 20.33], [-11.41, 6.93, 20.49], [-7.41, 0.8, 20.49], [-10.55, 0.8, 21.98], [-8.28, 6.93, 21.98], [-12.55, 5.76, 22.14], [-12.55, 11.89, 22.14], [-10.46, 2.88, 22.14], [-8.37, 9.01, 22.14], [-12.55, 3.23, 22.14], [-12.55, 9.36, 22.14], [-10.37, 4.98, 22.29], [-8.45, 11.11, 22.29], [-9.44, 0.08, 23.9], [-9.41, 6.23, 23.93], [-11.5, 9.01, 23.96], [-7.34, 2.91, 23.96], [-9.38, 8.68, 23.99], [-9.43, 2.49, 23.97], [-11.34, 11.11, 23.97], [-7.42, 4.98, 24.05], [-11.65, 6.94, 23.92], [-7.19, 0.81, 23.85], [-8.41, 11.23, 25.6], [-10.33, 4.99, 25.58], [-6.31, 12.11, 25.64], [-6.2, 6.03, 25.78], [-8.32, 9.1, 25.82], [-10.43, 2.87, 25.82], [-6.2, 9.44, 25.9], [-6.35, 2.52, 25.81], [-8.26, 7.01, 25.92], [-10.54, 0.76, 25.96], [-7.5, 0.64, 27.69], [-11.18, 7.01, 27.23], [-9.29, 5.7, 27.38], [-9.57, 11.77, 27.47], [-7.31, 2.97, 27.62], [-11.37, 8.99, 27.49], [-9.32, 3.34, 27.51], [-9.32, 9.54, 27.57], [-7.14, 5.0, 27.48], [-11.63, 11.02, 27.72], [-3.75, 8.07, 52.88], [-3.77, 1.28, 52.75], [-5.28, 6.37, 52.02], [-5.29, 2.98, 51.88], [-1.79, 10.83, 51.85], [-3.87, 4.7, 50.87], [-3.21, 9.12, 50.8], [-3.18, 0.21, 50.7], [-1.68, 7.43, 49.96], [-1.67, 1.92, 49.79], [-5.5, 10.54, 47.89], [-5.47, 5.1, 47.62], [-4.01, 0.02, 47.04], [-3.96, 3.38, 46.82], [-3.29, 7.79, 46.78], [-5.39, 1.66, 45.82], [-1.87, 9.52, 45.78], [-1.92, 6.15, 45.56], [-3.38, 11.23, 44.98], [-3.42, 4.41, 44.7], [-3.65, 8.18, 42.88], [-3.67, 1.35, 42.6], [-5.14, 6.44, 42.02], [-5.18, 3.07, 41.81], [-1.67, 10.93, 41.76], [-3.76, 4.8, 40.8], [-3.09, 9.2, 40.76], [-3.05, 0.31, 40.54], [-1.58, 7.48, 39.96], [-1.55, 2.05, 39.68], [-5.5, 10.54, 37.86], [-5.47, 5.1, 37.58], [-4.01, 0.02, 37.0], [-3.96, 3.38, 36.79], [-3.29, 7.79, 36.74], [-5.39, 1.66, 35.78], [-1.87, 9.52, 35.74], [-1.92, 6.15, 35.52], [-3.38, 11.23, 34.95], [-3.42, 4.41, 34.67], [-3.77, 7.87, 32.7], [-4.14, 1.27, 32.67], [-5.2, 6.24, 31.56], [-5.85, 2.68, 31.64], [-1.87, 10.75, 31.82], [-3.76, 4.82, 30.42], [-3.35, 9.15, 30.72], [-3.21, 0.19, 30.73], [-1.67, 7.63, 29.59], [-1.68, 1.98, 30.14], [-7.94, 8.07, 52.88], [-7.95, 1.28, 52.75], [-9.46, 6.37, 52.02], [-9.47, 2.98, 51.88], [-5.97, 10.83, 51.85], [-8.06, 4.7, 50.87], [-7.39, 9.12, 50.8], [-7.36, 0.21, 50.7], [-5.86, 7.43, 49.96], [-5.85, 1.92, 49.79], [-9.68, 10.54, 47.89], [-9.66, 5.1, 47.62], [-8.2, 0.02, 47.04], [-8.15, 3.38, 46.82], [-7.48, 7.79, 46.78], [-9.58, 1.66, 45.82], [-6.05, 9.52, 45.78], [-6.1, 6.15, 45.56], [-7.57, 11.23, 44.98], [-7.6, 4.41, 44.7], [-7.83, 8.18, 42.88], [-7.85, 1.35, 42.6], [-9.32, 6.44, 42.02], [-9.36, 3.07, 41.81], [-5.85, 10.93, 41.76], [-7.94, 4.8, 40.8], [-7.27, 9.2, 40.76], [-7.23, 0.31, 40.54], [-5.76, 7.48, 39.96], [-5.74, 2.05, 39.68], [-9.68, 10.54, 37.86], [-9.66, 5.1, 37.58], [-8.2, 0.02, 37.0], [-8.15, 3.38, 36.79], [-7.48, 7.79, 36.74], [-9.58, 1.66, 35.78], [-6.05, 9.52, 35.74], [-6.1, 6.15, 35.52], [-7.57, 11.23, 34.95], [-7.6, 4.41, 34.67], [-7.88, 7.89, 32.98], [-7.77, 1.24, 32.09], [-9.44, 6.26, 32.12], [-9.5, 2.82, 31.51], [-5.75, 10.64, 31.98], [-8.19, 4.67, 30.61], [-7.42, 9.33, 31.03], [-6.58, 12.15, 29.06], [-6.25, 7.63, 29.71], [-5.37, 2.07, 29.31], [-12.12, 8.07, 52.88], [-12.14, 1.28, 52.75], [-1.09, 6.37, 52.02], [-1.11, 2.98, 51.88], [-10.15, 10.83, 51.85], [-12.24, 4.7, 50.87], [-11.58, 9.12, 50.8], [-11.55, 0.21, 50.7], [-10.04, 7.43, 49.96], [-10.04, 1.92, 49.79], [-1.31, 10.54, 47.89], [-1.29, 5.1, 47.62], [-12.38, 0.02, 47.04], [-12.33, 3.38, 46.82], [-11.66, 7.79, 46.78], [-1.21, 1.66, 45.82], [-10.23, 9.52, 45.78], [-10.29, 6.15, 45.56], [-11.75, 11.23, 44.98], [-11.78, 4.41, 44.7], [-12.01, 8.18, 42.88], [-12.04, 1.35, 42.6], [-0.95, 6.44, 42.02], [-0.99, 3.07, 41.81], [-10.04, 10.93, 41.76], [-12.12, 4.8, 40.8], [-11.46, 9.2, 40.76], [-11.42, 0.31, 40.54], [-9.94, 7.48, 39.96], [-9.92, 2.05, 39.68], [-1.31, 10.54, 37.86], [-1.29, 5.1, 37.58], [-12.38, 0.02, 37.0], [-12.33, 3.38, 36.79], [-11.66, 7.79, 36.74], [-1.21, 1.66, 35.78], [-10.23, 9.52, 35.74], [-10.29, 6.15, 35.52], [-11.75, 11.23, 34.95], [-11.78, 4.41, 34.67], [-12.28, 8.01, 32.69], [-12.05, 1.29, 32.76], [-1.27, 6.35, 31.6], [-0.99, 3.1, 32.15], [-10.16, 10.88, 31.48], [-12.26, 4.64, 30.77], [-11.54, 9.08, 30.67], [-11.87, 0.19, 30.61], [-9.94, 7.36, 30.06], [-10.48, 1.79, 29.46]], "relaxed_positions_A": [[-0.04, 0.17, 7.87], [-12.51, 6.31, 7.87], [-1.82, 9.05, 7.76], [-4.46, 2.92, 7.76], [-12.32, 8.56, 7.61], [-0.22, 2.43, 7.62], [-1.76, 11.07, 7.6], [-4.51, 4.94, 7.6], [-2.14, 7.05, 7.76], [-4.13, 0.91, 7.76], [-5.32, 11.14, 9.32], [-0.96, 5.01, 9.32], [-3.15, 11.89, 9.39], [-3.13, 5.76, 9.39], [-5.15, 9.03, 9.42], [-1.12, 2.9, 9.42], [-3.09, 9.42, 9.46], [-3.18, 3.29, 9.46], [-5.11, 6.92, 9.66], [-1.16, 0.79, 9.66], [-4.27, 0.81, 11.11], [-2.0, 6.94, 11.11], [-4.2, 2.88, 11.28], [-2.07, 9.01, 11.28], [-6.28, 5.73, 11.31], [-6.27, 11.86, 11.31], [-6.31, 3.22, 11.24], [-6.24, 9.35, 11.24], [-4.1, 4.97, 11.43], [-2.17, 11.11, 11.43], [-3.14, 0.06, 13.08], [-3.14, 6.19, 13.08], [-5.23, 9.01, 13.08], [-1.05, 2.88, 13.08], [-3.14, 8.61, 13.08], [-3.14, 2.48, 13.08], [-5.06, 11.11, 13.08], [-1.22, 4.98, 13.08], [-5.41, 6.93, 13.08], [-0.86, 0.8, 13.08], [-2.18, 11.11, 14.74], [-4.1, 4.98, 14.74], [0.0, 11.89, 14.9], [0.0, 5.76, 14.9], [-2.09, 9.01, 14.9], [-4.18, 2.88, 14.9], [0.0, 9.36, 14.9], [0.0, 3.23, 14.9], [-2.0, 6.93, 15.05], [-4.28, 0.8, 15.05], [-1.14, 0.8, 16.55], [-5.14, 6.93, 16.55], [-3.14, 5.76, 16.71], [-3.14, 11.89, 16.71], [-1.05, 2.88, 16.71], [-5.23, 9.01, 16.71], [-3.14, 3.23, 16.71], [-3.14, 9.36, 16.71], [-0.96, 4.98, 16.86], [-5.32, 11.11, 16.86], [0.0, 0.06, 18.52], [0.0, 6.19, 18.52], [-2.09, 9.01, 18.52], [-4.18, 2.88, 18.52], [0.0, 8.61, 18.52], [0.0, 2.48, 18.52], [-1.92, 11.11, 18.52], [-4.36, 4.98, 18.52], [-2.28, 6.93, 18.52], [-4.0, 0.8, 18.52], [-5.32, 11.11, 20.18], [-0.96, 4.98, 20.18], [-3.14, 11.89, 20.33], [-3.14, 5.76, 20.33], [-5.23, 9.01, 20.33], [-1.05, 2.88, 20.33], [-3.14, 9.36, 20.33], [-3.14, 3.23, 20.33], [-5.14, 6.93, 20.49], [-1.14, 0.8, 20.49], [-4.28, 0.8, 21.98], [-2.0, 6.93, 21.98], [-6.28, 5.76, 22.14], [-6.28, 11.89, 22.14], [-4.18, 2.88, 22.14], [-2.09, 9.01, 22.14], [-6.28, 3.23, 22.14], [-6.28, 9.36, 22.14], [-4.1, 4.98, 22.29], [-2.18, 11.11, 22.29], [-3.11, 0.07, 23.91], [-3.13, 6.22, 23.93], [-5.21, 9.08, 24.0], [-1.04, 2.89, 23.96], [-3.12, 8.65, 23.99], [-3.15, 2.46, 23.96], [-5.1, 11.17, 23.97], [-1.22, 4.99, 23.96], [-5.41, 7.03, 23.86], [-0.86, 0.81, 23.93], [-2.17, 11.11, 25.56], [-4.23, 4.94, 25.48], [-0.03, 11.88, 25.78], [-12.51, 5.78, 25.82], [-2.12, 8.98, 25.87], [-4.25, 2.85, 25.75], [-0.03, 9.34, 25.75], [-12.5, 3.18, 25.73], [-1.99, 6.9, 25.91], [-4.23, 0.71, 25.91], [-1.28, 0.85, 27.27], [-4.73, 7.09, 27.08], [-3.1, 5.6, 27.42], [-3.09, 11.92, 27.38], [-1.16, 2.89, 27.49], [-5.09, 9.0, 27.68], [-3.21, 3.3, 27.44], [-3.14, 9.67, 27.61], [-0.98, 4.92, 27.61], [-5.42, 11.29, 27.99], [-6.31, 0.17, 7.87], [-6.23, 6.31, 7.87], [-8.09, 9.05, 7.76], [-10.73, 2.92, 7.76], [-6.05, 8.56, 7.61], [-6.5, 2.43, 7.62], [-8.04, 11.07, 7.6], [-10.79, 4.94, 7.6], [-8.41, 7.05, 7.76], [-10.41, 0.91, 7.76], [-11.59, 11.14, 9.32], [-7.23, 5.01, 9.32], [-9.42, 11.89, 9.39], [-9.4, 5.76, 9.39], [-11.43, 9.03, 9.42], [-7.4, 2.9, 9.42], [-9.37, 9.42, 9.46], [-9.46, 3.29, 9.46], [-11.39, 6.92, 9.66], [-7.44, 0.79, 9.66], [-10.55, 0.81, 11.11], [-8.28, 6.94, 11.11], [-10.48, 2.88, 11.28], [-8.35, 9.01, 11.28], [-0.0, 5.73, 11.31], [-12.55, 11.86, 11.31], [-0.04, 3.22, 11.24], [-12.51, 9.35, 11.24], [-10.38, 4.97, 11.43], [-8.45, 11.11, 11.43], [-9.41, 0.06, 13.08], [-9.41, 6.19, 13.08], [-11.5, 9.01, 13.08], [-7.32, 2.88, 13.08], [-9.41, 8.61, 13.08], [-9.41, 2.48, 13.08], [-11.33, 11.11, 13.08], [-7.5, 4.98, 13.08], [-11.69, 6.93, 13.08], [-7.14, 0.8, 13.08], [-8.45, 11.11, 14.74], [-10.37, 4.98, 14.74], [-6.28, 11.89, 14.9], [-6.28, 5.76, 14.9], [-8.37, 9.01, 14.9], [-10.46, 2.88, 14.9], [-6.28, 9.36, 14.9], [-6.28, 3.23, 14.9], [-8.28, 6.93, 15.05], [-10.55, 0.8, 15.05], [-7.41, 0.8, 16.55], [-11.41, 6.93, 16.55], [-9.41, 5.76, 16.71], [-9.41, 11.89, 16.71], [-7.32, 2.88, 16.71], [-11.5, 9.01, 16.71], [-9.41, 3.23, 16.71], [-9.41, 9.36, 16.71], [-7.23, 4.98, 16.86], [-11.59, 11.11, 16.86], [-6.28, 0.06, 18.52], [-6.28, 6.19, 18.52], [-8.37, 9.01, 18.52], [-10.46, 2.88, 18.52], [-6.28, 8.61, 18.52], [-6.28, 2.48, 18.52], [-8.19, 11.11, 18.52], [-10.63, 4.98, 18.52], [-8.55, 6.93, 18.52], [-10.28, 0.8, 18.52], [-11.59, 11.11, 20.18], [-7.23, 4.98, 20.18], [-9.41, 11.89, 20.33], [-9.41, 5.76, 20.33], [-11.5, 9.01, 20.33], [-7.32, 2.88, 20.33], [-9.41, 9.36, 20.33], [-9.41, 3.23, 20.33], [-11.41, 6.93, 20.49], [-7.41, 0.8, 20.49], [-10.55, 0.8, 21.98], [-8.28, 6.93, 21.98], [-12.55, 5.76, 22.14], [-12.55, 11.89, 22.14], [-10.46, 2.88, 22.14], [-8.37, 9.01, 22.14], [-12.55, 3.23, 22.14], [-12.55, 9.36, 22.14], [-10.37, 4.98, 22.29], [-8.45, 11.11, 22.29], [-9.44, 0.07, 23.9], [-9.41, 6.23, 23.93], [-11.5, 9.01, 23.96], [-7.34, 2.91, 23.97], [-9.38, 8.67, 23.99], [-9.43, 2.48, 23.96], [-11.34, 11.11, 23.96], [-7.43, 4.99, 24.03], [-11.65, 6.94, 23.91], [-7.19, 0.81, 23.84], [-8.41, 11.22, 25.58], [-10.33, 4.99, 25.57], [-6.31, 12.11, 25.64], [-6.2, 6.03, 25.78], [-8.31, 9.1, 25.82], [-10.43, 2.87, 25.81], [-6.19, 9.46, 25.9], [-6.35, 2.51, 25.81], [-8.26, 7.01, 25.91], [-10.55, 0.76, 25.93], [-7.51, 0.65, 27.67], [-11.17, 7.02, 27.22], [-9.29, 5.7, 27.38], [-9.56, 11.78, 27.44], [-7.3, 2.97, 27.63], [-11.37, 9.0, 27.5], [-9.32, 3.35, 27.49], [-9.32, 9.55, 27.57], [-7.13, 5.01, 27.47], [-11.63, 11.04, 27.71], [-3.82, 8.01, 52.88], [-3.84, 1.22, 52.74], [-5.35, 6.31, 52.01], [-5.36, 2.92, 51.88], [-1.86, 10.77, 51.84], [-3.94, 4.64, 50.86], [-3.28, 9.06, 50.8], [-3.25, 0.15, 50.69], [-1.75, 7.37, 49.95], [-1.74, 1.87, 49.79], [-5.57, 10.48, 47.89], [-5.55, 5.04, 47.61], [-4.08, -0.03, 47.04], [-4.03, 3.32, 46.82], [-3.36, 7.73, 46.78], [-5.46, 1.6, 45.81], [-1.94, 9.46, 45.77], [-1.99, 6.09, 45.55], [-3.45, 11.18, 44.98], [-3.49, 4.35, 44.7], [-3.72, 8.13, 42.87], [-3.74, 1.29, 42.6], [-5.21, 6.38, 42.02], [-5.25, 3.01, 41.8], [-1.74, 10.87, 41.75], [-3.83, 4.74, 40.79], [-3.16, 9.14, 40.75], [-3.12, 0.25, 40.53], [-1.65, 7.42, 39.95], [-1.62, 2.0, 39.68], [-5.57, 10.48, 37.85], [-5.55, 5.04, 37.57], [-4.08, -0.03, 37.0], [-4.03, 3.32, 36.78], [-3.36, 7.73, 36.74], [-5.46, 1.6, 35.78], [-1.94, 9.46, 35.73], [-1.99, 6.09, 35.51], [-3.45, 11.18, 34.94], [-3.49, 4.35, 34.66], [-3.73, 7.84, 32.71], [-4.12, 1.29, 32.68], [-5.17, 6.22, 31.55], [-5.88, 2.65, 31.65], [-1.88, 10.77, 31.87], [-3.78, 4.79, 30.38], [-3.35, 9.16, 30.76], [-3.22, 0.19, 30.77], [-1.68, 7.62, 29.6], [-1.66, 1.97, 30.14], [-8.01, 8.01, 52.88], [-8.02, 1.22, 52.74], [-9.53, 6.31, 52.01], [-9.54, 2.92, 51.88], [-6.04, 10.77, 51.84], [-8.13, 4.64, 50.86], [-7.47, 9.06, 50.8], [-7.43, 0.15, 50.69], [-5.93, 7.37, 49.95], [-5.92, 1.87, 49.79], [-9.75, 10.48, 47.89], [-9.73, 5.04, 47.61], [-8.27, -0.03, 47.04], [-8.22, 3.32, 46.82], [-7.55, 7.73, 46.78], [-9.65, 1.6, 45.81], [-6.12, 9.46, 45.77], [-6.17, 6.09, 45.55], [-7.64, 11.18, 44.98], [-7.67, 4.35, 44.7], [-7.9, 8.13, 42.87], [-7.92, 1.29, 42.6], [-9.39, 6.38, 42.02], [-9.43, 3.01, 41.8], [-5.92, 10.87, 41.75], [-8.01, 4.74, 40.79], [-7.34, 9.14, 40.75], [-7.3, 0.25, 40.53], [-5.83, 7.42, 39.95], [-5.81, 2.0, 39.68], [-9.75, 10.48, 37.85], [-9.73, 5.04, 37.57], [-8.27, -0.03, 37.0], [-8.22, 3.32, 36.78], [-7.55, 7.73, 36.74], [-9.65, 1.6, 35.78], [-6.12, 9.46, 35.73], [-6.17, 6.09, 35.51], [-7.64, 11.18, 34.94], [-7.67, 4.35, 34.66], [-7.86, 7.86, 33.0], [-7.77, 1.19, 32.07], [-9.43, 6.26, 32.12], [-9.5, 2.8, 31.56], [-5.73, 10.65, 31.98], [-8.2, 4.65, 30.61], [-7.4, 9.31, 31.07], [-6.61, 12.12, 29.03], [-6.25, 7.61, 29.73], [-5.38, 2.02, 29.33], [-12.19, 8.01, 52.88], [-12.21, 1.22, 52.74], [-1.16, 6.31, 52.01], [-1.18, 2.92, 51.88], [-10.22, 10.77, 51.84], [-12.31, 4.64, 50.86], [-11.65, 9.06, 50.8], [-11.62, 0.15, 50.69], [-10.11, 7.37, 49.95], [-10.11, 1.87, 49.79], [-1.38, 10.48, 47.89], [-1.36, 5.04, 47.61], [-12.45, -0.03, 47.04], [-12.4, 3.32, 46.82], [-11.73, 7.73, 46.78], [-1.28, 1.6, 45.81], [-10.31, 9.46, 45.77], [-10.36, 6.09, 45.55], [-11.82, 11.18, 44.98], [-11.85, 4.35, 44.7], [-12.08, 8.13, 42.87], [-12.11, 1.29, 42.6], [-1.02, 6.38, 42.02], [-1.06, 3.01, 41.8], [-10.11, 10.87, 41.75], [-12.19, 4.74, 40.79], [-11.53, 9.14, 40.75], [-11.49, 0.25, 40.53], [-10.01, 7.42, 39.95], [-9.99, 2.0, 39.68], [-1.38, 10.48, 37.85], [-1.36, 5.04, 37.57], [-12.45, -0.03, 37.0], [-12.4, 3.32, 36.78], [-11.73, 7.73, 36.74], [-1.28, 1.6, 35.78], [-10.31, 9.46, 35.73], [-10.36, 6.09, 35.51], [-11.82, 11.18, 34.94], [-11.85, 4.35, 34.66], [-12.28, 8.02, 32.68], [-12.05, 1.3, 32.76], [-1.25, 6.34, 31.59], [-0.98, 3.1, 32.14], [-10.19, 10.88, 31.61], [-12.23, 4.64, 30.76], [-11.52, 9.1, 30.69], [-11.86, 0.18, 30.61], [-9.91, 7.37, 30.07], [-10.44, 1.79, 29.49]], "largest_force_eV_per_A": 0.062}, "notes_on_the_results": {"warnings": ["The joined cell has rearranged, moving an atom of As in As₂Se₃ by 1.7 Å, and another search could end elsewhere.", "The crystals have begun to react or mix, and the values include that. These atoms have lost at least half of their shortest bonds to their own crystal, and are bonded to the other: 1 Se of As₂Se₃ (from As to Y) and 1 As of As₂Se₃ (from Se to O)."]}, "run_times": ["structure search with the learned potential PET-MAD and D3 (390 atoms): 2,219 s on 16 vCPUs (AMD EPYC).", "r²SCAN+rVV10 potentials and edges of a bulk crystal in our DFT code, 2 runs (20 to 30 atoms): 7 to 14 s each on 16 vCPUs (AMD EPYC, Intel Xeon).", "HSE06 band edges of a bulk crystal in our DFT code (30 atoms): 16 s on 60 vCPUs (AMD EPYC).", "HSE06 band edges of a bulk crystal in our DFT code (20 atoms): 35 s on 16 vCPUs (AMD EPYC).", "r²SCAN+rVV10 relaxation of a slab in our DFT code, 3 runs (390 atoms): 754 to 1,128 s each on 60 vCPUs (AMD EPYC, Intel Xeon).", "r²SCAN+rVV10 single point of a slab in our DFT code, 3 runs (390 atoms): 442 to 737 s each on 60 vCPUs (AMD EPYC, Intel Xeon).", "r²SCAN+rVV10 relaxation of a slab in our DFT code, 4 runs (150 to 240 atoms): 337 to 381 s each on 16 vCPUs (AMD EPYC, Intel Xeon).", "r²SCAN+rVV10 single point of a slab in our DFT code, 4 runs (150 to 240 atoms): 140 to 389 s each on 16 vCPUs (AMD EPYC, Intel Xeon)."]}